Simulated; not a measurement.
{"material": "Fd-3m La₂Zr₂O₇(110) on P-3m1 BaMg₂P₂(0001)", "family": "junctions of semiconductors and insulators", "design": {"substrate": "BaMg2P2", "film": "La2Zr2O7", "fit": 1}, "method": "One abrupt interface between two stoichiometric slabs in vacuum, at 0 K, with the film strained to the substrate. Indices are on the axes of each space group's standard setting. Each crystal was relaxed beforehand in r²SCAN+rVV10 in VASP. The learned potential PET-MAD ranked its faces and endings, and with D3 chose the arrangement, and but for magnetic metals and some other magnets set the film's thinning and inner displacements and each slab's far face, which DFT holds as they are. r²SCAN+rVV10 in our DFT code (PAW, 480 eV, dipole correction) relaxed up to 6 Å on each side of the interface, and the same atoms of each slab alone, for up to three pairs of endings. The values are those of the pair with the highest work of separation less the cost of its two cuts, which is the potential's less what the bare slabs gain in DFT. Band edges are those of the unstrained bulk crystals in HSE06, plus any spin–orbit shift from r²SCAN in VASP, lined up by the atoms' potentials in each slab's middle, and followed to the interface along any field there.", "check_against_measurements": {"summary": "The valence offsets were compared with published measurements on 103 pairs, whatever face was measured, and the conduction offsets on 40, many of them derived from measured gaps. They were 0.91 and 0.93 eV off (root mean square). Half of the valence offsets were within 0.38 eV, but 19 missed by over 1 eV, and the worst by 3.9 eV. Sorted afterwards, those with a face that is said to be made neutral by a partly filled plane, or with a warning of a field, did no better than predicting no change, and those with a gap of over 6 eV were about 1.2 eV off. The work and the dipole are unchecked. About a fifth of the library was added after this comparison: most of its magnets, ordered alloys and semimetals, every crystal of over 24 atoms, and those with Pr, Nd or a noble gas.", "properties": {"valence offset": {"bar": "missed, with a mean error in a change of 0.92 eV, against a bar of 0.35 and 1.76 for predicting no change", "least_change_taken_as_resolved": "0.95 eV"}, "conduction offset": {"bar": "missed, with a mean error in a change of 0.70 eV, against a bar of 0.35 and 1.42 for predicting no change", "least_change_taken_as_resolved": "0.95 eV"}}}, "known_limit": "Our DFT code often warns that a k-mesh, which is shifted off Γ, lacks the crystal's symmetry. For 107 bulk crystals with that warning, the HSE06 gaps were within 0.1 eV of VASP's. Its effect on the slabs is untested.", "warnings": ["Nothing tests how far the two crystals would react in time, or whether this interface could be grown. Other faces, endings or oxygen contents can give very different values."], "caution": "Some of these results are doubtful; see the notes after them.", "substrate": {"formula": "BaMg2P2", "space_group": "P-3m1", "lattice_lengths_A": [4.35, 4.35, 7.578], "face": "(0001)", "cells_in_the_ending": 1, "outer_planes_before_relaxing": "Mg, P at 0.8 Å, Ba at 2.9 Å", "on_the_relaxed_bare_face": "each element's outermost atom lies at a depth of 0.0 Å for Mg, 0.6 Å for P and 2.7 Å for Ba", "hse06_gap_eV": 1.76, "r2scan_rvv10_gap_without_spin_orbit_coupling_eV": 1.44, "spin_orbit_coupling_included": true, "bare_ionisation_energy_eV": 4.38, "bare_electron_affinity_eV": 2.63}, "film": {"formula": "La2Zr2O7", "space_group": "Fd-3m", "lattice_lengths_A": [10.784, 10.784, 10.784], "face": "(110)", "cells_in_the_ending": 1, "outer_planes_before_relaxing": "O₂, LaZr at 0.3 Å, O₂ at 0.7 Å, La₂Zr₂O₆ at 2.2 Å (the cut goes through a plane of O₄, and leaves it partly filled, with O₂)", "on_the_relaxed_bare_face": "each element's outermost atom lies at a depth of 0.0 Å for O, 0.2 Å for La and 0.3 Å for Zr", "note": "The lattice lengths are the unstrained crystal's, and the bare levels the strained film's.", "hse06_gap_eV": 5.55, "r2scan_rvv10_gap_without_spin_orbit_coupling_eV": 4.49, "spin_orbit_coupling_included": true, "bare_ionisation_energy_eV": 6.68, "bare_electron_affinity_eV": 1.13}, "fit": "2 cells of La₂Zr₂O₇(110) on 10 of BaMg₂P₂(0001), with [1-10] along [1-100], in 163.9 Å² and 370 atoms; the film is strained by +0.9% and −1.2% in the plane and +0.2% along its normal", "values": {"valence_offset_eV": -3.06, "conduction_offset_eV": 0.73, "work_of_separation_J_per_m2": 0.87, "shortest_distance_across_A": 1.98, "interface_dipole_eV": -0.77, "alignment": "straddling (type I), with the lower conduction edge in BaMg₂P₂ and the higher valence edge in BaMg₂P₂"}, "standard_errors": {}, "definitions": {"valence_offset_eV": "The film's valence edge less the substrate's.", "conduction_offset_eV": "The film's conduction edge less the substrate's.", "work_of_separation_J_per_m2": "The energy to part the interface into two relaxed slabs, with the film still strained.", "shortest_distance_across_A": "The shortest distance between an atom of the substrate and one of the film.", "interface_dipole_eV": "How far joining raises the film's levels against the substrate's, from where a common vacuum level puts them."}, "search": ["the learned potential PET-MAD, with D3's dispersion, relaxed 32 placings, and has a work of separation of 0.84 J/m² for this one", "BaMg₂P₂ ends, before relaxing and in one cell of its face, in Mg, P at 0.8 Å, Ba at 2.9 Å", "La₂Zr₂O₇ ends, before relaxing and in one cell of its face, in O₂, LaZr at 0.3 Å, O₂ at 0.7 Å, La₂Zr₂O₆ at 2.2 Å (the cut goes through a plane of O₄, and leaves it partly filled, with O₂)"], "other_endings": [], "bonding": "shortest distance across 1.98 Å (O–Mg, the film's atom first); contacts within 1.17 times their covalent radii and 0.7 Å of both atoms' shortest: O–Mg 3.7 per nm² at 1.98–2.11 Å, Zr–P 1.2 per nm² at 2.85–3.07 Å, La–P 1.2 per nm² at 2.98–3.06 Å", "structure": {"cell_A": [[0.0, 7.534, 0.0], [-21.75, 0.0, 0.0], [0.0, 0.0, 56.0]], "symbols": "Mg P Ba P Mg Mg P Ba P Mg Mg P Ba P Mg Mg P Ba P Mg Mg P Ba P Mg Mg P Ba P Mg Mg P Ba P Mg Mg P Ba P Mg Mg P Ba P Mg Mg P Ba P Mg Mg P Ba P Mg Mg P Ba P Mg Mg P Ba P Mg Mg P Ba P Mg Mg P Ba P Mg Mg P Ba P Mg Mg P Ba P Mg Mg P Ba P Mg Mg P Ba P Mg Mg P Ba P Mg Mg P Ba P Mg Mg P Ba P Mg Mg P Ba P Mg Mg P Ba P Mg Mg P Ba P Mg Mg P Ba P Mg Mg P Ba P Mg Mg P Ba P Mg Mg P Ba P Mg Mg P Ba P Mg O O La Zr O O La La Zr Zr O O O O O O O O O O La La Zr Zr O O O O La La Zr Zr O O O O O O O O O O La La Zr Zr O O O O La La Zr Zr O O O O O O O O O O La La Zr Zr O O O O La La Zr Zr O O O O O O O O O O La La Zr Zr O O O O La La Zr Zr O O O O O O O O La Zr O O O O La Zr O O La La Zr Zr O O O O O O O O O O La La Zr Zr O O O O La La Zr Zr O O O O O O O O O O La La Zr Zr O O O O La La Zr Zr O O O O O O O O O O La La Zr Zr O O O O La La Zr Zr O O O O O O O O O O La La Zr Zr O O O O La La Zr Zr O O O O O O O O La Zr O O", "substrate_atoms": 150, "positions_from_the_learned_potential_A": [[-15.23, 1.26, 7.0], [-17.4, 2.51, 7.55], [-17.4, 0.0, 9.73], [-15.23, 1.26, 11.82], [-17.4, 2.51, 12.58], [-15.23, 1.26, 14.44], [-17.4, 2.51, 15.19], [-17.4, -0.0, 17.3], [-15.23, 1.26, 19.4], [-17.4, 2.51, 20.16], [-15.23, 1.26, 22.01], [-17.4, 2.51, 22.77], [-17.39, 7.51, 24.88], [-15.14, 1.27, 27.12], [-17.33, 2.49, 27.61], [-17.41, 5.02, 7.0], [-19.58, 6.28, 7.55], [-19.57, 3.77, 9.73], [-17.4, 5.02, 11.82], [-19.58, 6.28, 12.58], [-17.4, 5.02, 14.44], [-19.58, 6.28, 15.19], [-19.58, 3.77, 17.3], [-17.4, 5.02, 19.4], [-19.58, 6.28, 20.16], [-17.4, 5.02, 22.01], [-19.58, 6.28, 22.77], [-19.54, 3.75, 24.87], [-17.31, 4.97, 26.95], [-19.28, 6.2, 27.83], [-10.88, 1.26, 7.0], [-13.05, 2.51, 7.55], [-13.05, 0.0, 9.73], [-10.88, 1.26, 11.82], [-13.05, 2.51, 12.58], [-10.88, 1.26, 14.44], [-13.05, 2.51, 15.19], [-13.05, -0.0, 17.3], [-10.88, 1.26, 19.4], [-13.05, 2.51, 20.16], [-10.88, 1.26, 22.01], [-13.05, 2.51, 22.77], [-13.08, 0.08, 24.82], [-10.76, 1.3, 26.96], [-12.84, 2.68, 27.83], [-13.06, 5.02, 7.0], [-15.23, 6.28, 7.55], [-15.22, 3.77, 9.73], [-13.05, 5.02, 11.82], [-15.23, 6.28, 12.58], [-13.05, 5.02, 14.44], [-15.23, 6.28, 15.19], [-15.23, 3.77, 17.3], [-13.05, 5.02, 19.4], [-15.23, 6.28, 20.16], [-13.05, 5.02, 22.01], [-15.23, 6.28, 22.77], [-15.22, 3.7, 24.84], [-13.15, 5.01, 26.67], [-15.19, 6.29, 27.51], [-6.53, 1.26, 7.0], [-8.7, 2.51, 7.55], [-8.7, 0.0, 9.73], [-6.52, 1.26, 11.82], [-8.7, 2.51, 12.58], [-6.52, 1.26, 14.44], [-8.7, 2.51, 15.19], [-8.7, -0.0, 17.3], [-6.52, 1.26, 19.4], [-8.7, 2.51, 20.16], [-6.52, 1.26, 22.01], [-8.7, 2.51, 22.77], [-8.71, 0.02, 24.92], [-6.54, 1.23, 27.19], [-8.46, 2.74, 27.85], [-8.71, 5.02, 7.0], [-10.88, 6.28, 7.55], [-10.87, 3.77, 9.73], [-8.7, 5.02, 11.82], [-10.88, 6.28, 12.58], [-8.7, 5.02, 14.44], [-10.88, 6.28, 15.19], [-10.88, 3.77, 17.3], [-8.7, 5.02, 19.4], [-10.88, 6.28, 20.16], [-8.7, 5.02, 22.01], [-10.88, 6.28, 22.77], [-10.87, 3.78, 24.86], [-8.89, 5.13, 27.18], [-11.33, 6.4, 27.52], [-2.18, 1.26, 7.0], [-4.35, 2.51, 7.55], [-4.35, 0.0, 9.73], [-2.17, 1.26, 11.82], [-4.35, 2.51, 12.58], [-2.17, 1.26, 14.44], [-4.35, 2.51, 15.19], [-4.35, -0.0, 17.3], [-2.17, 1.26, 19.4], [-4.35, 2.51, 20.16], [-2.17, 1.26, 22.01], [-4.35, 2.51, 22.77], [-4.35, 7.5, 24.91], [-2.25, 1.19, 26.95], [-4.36, 2.51, 27.62], [-4.36, 5.02, 7.0], [-6.53, 6.28, 7.55], [-6.52, 3.77, 9.73], [-4.35, 5.02, 11.82], [-6.52, 6.28, 12.58], [-4.35, 5.02, 14.44], [-6.52, 6.28, 15.19], [-6.52, 3.77, 17.3], [-4.35, 5.02, 19.4], [-6.52, 6.28, 20.16], [-4.35, 5.02, 22.01], [-6.52, 6.28, 22.77], [-6.54, 3.76, 24.87], [-4.32, 5.01, 27.1], [-6.52, 6.23, 27.67], [-19.58, 1.26, 7.0], [-0.0, 2.51, 7.55], [-21.75, 0.0, 9.73], [-19.58, 1.26, 11.82], [-0.0, 2.51, 12.58], [-19.58, 1.26, 14.44], [-0.0, 2.51, 15.19], [0.0, 0.0, 17.3], [-19.58, 1.26, 19.4], [-0.0, 2.51, 20.16], [-19.58, 1.26, 22.01], [-0.0, 2.51, 22.77], [-21.74, 7.53, 24.91], [-19.6, 1.22, 27.1], [-0.35, 2.64, 27.54], [-0.01, 5.02, 7.0], [-2.18, 6.28, 7.55], [-2.17, 3.77, 9.73], [-0.0, 5.02, 11.82], [-2.17, 6.28, 12.58], [-0.0, 5.02, 14.44], [-2.17, 6.28, 15.19], [-2.17, 3.77, 17.3], [-0.0, 5.02, 19.4], [-2.17, 6.28, 20.16], [-0.0, 5.02, 22.01], [-2.17, 6.28, 22.77], [-2.2, 3.8, 24.84], [-21.57, 5.02, 26.98], [-1.97, 6.29, 27.92], [-0.61, 2.86, 49.0], [-0.62, 6.27, 49.0], [-20.86, 0.82, 48.78], [-21.25, 4.57, 48.66], [-8.84, 6.03, 48.42], [-8.84, 3.1, 48.41], [-2.01, 6.48, 46.99], [-2.01, 2.66, 46.98], [-7.58, 6.35, 46.85], [-7.58, 2.78, 46.84], [-0.37, 0.8, 46.94], [-3.22, 4.57, 46.85], [-6.62, 4.57, 46.97], [-7.95, 0.8, 47.26], [-0.2, 4.57, 46.83], [-3.55, 0.8, 46.92], [-8.84, 6.17, 45.32], [-6.08, 6.78, 45.44], [-6.08, 2.36, 45.43], [-8.84, 2.97, 45.32], [-4.72, 4.57, 45.16], [-21.2, 0.8, 44.88], [-21.11, 4.57, 44.94], [-4.67, 0.8, 45.14], [-0.63, 3.0, 44.65], [-3.37, 2.35, 44.64], [-3.37, 6.79, 44.64], [-0.64, 6.14, 44.65], [-7.45, 2.69, 43.1], [-7.45, 6.45, 43.1], [-2.02, 2.68, 43.1], [-2.01, 6.45, 43.1], [-6.08, 4.57, 43.1], [-8.83, 0.8, 43.1], [-1.12, 0.8, 43.1], [-2.91, 4.57, 43.11], [-5.62, 0.79, 43.1], [-20.17, 4.58, 43.1], [-3.37, 2.36, 41.52], [-0.66, 3.02, 41.52], [-0.66, 6.13, 41.52], [-3.37, 6.78, 41.52], [-21.05, 0.8, 41.19], [-4.73, 4.57, 41.19], [-4.74, 0.8, 41.19], [-21.05, 4.57, 41.19], [-6.1, 6.78, 40.86], [-8.8, 6.13, 40.87], [-8.81, 3.01, 40.86], [-6.1, 2.36, 40.87], [-2.02, 6.45, 39.28], [-2.02, 2.68, 39.28], [-7.45, 6.45, 39.28], [-7.45, 2.69, 39.28], [-0.64, 0.8, 39.28], [-3.39, 4.57, 39.28], [-6.56, 4.57, 39.28], [-8.35, 0.8, 39.28], [-0.18, 4.56, 39.28], [-3.85, 0.81, 39.28], [-8.8, 6.13, 37.7], [-6.1, 6.78, 37.7], [-6.09, 2.36, 37.7], [-8.81, 3.01, 37.7], [-4.73, 4.57, 37.37], [-21.05, 0.8, 37.37], [-21.05, 4.57, 37.37], [-4.73, 0.8, 37.37], [-0.66, 3.01, 37.04], [-3.37, 2.36, 37.05], [-3.37, 6.78, 37.04], [-0.66, 6.13, 37.04], [-7.45, 2.69, 35.46], [-7.45, 6.45, 35.46], [-2.02, 2.68, 35.46], [-2.01, 6.45, 35.46], [-6.08, 4.57, 35.46], [-8.83, 0.8, 35.46], [-1.12, 0.8, 35.46], [-2.91, 4.57, 35.46], [-5.62, 0.79, 35.46], [-20.17, 4.58, 35.46], [-3.39, 2.34, 33.93], [-0.65, 3.01, 33.9], [-0.61, 6.14, 33.93], [-3.36, 6.8, 33.93], [-21.22, 0.82, 33.69], [-4.7, 4.53, 33.46], [-4.68, 0.79, 33.45], [-21.11, 4.56, 33.57], [-6.03, 6.69, 33.22], [-8.81, 6.21, 33.3], [-8.84, 2.97, 33.12], [-6.11, 2.34, 33.11], [-2.04, 6.48, 31.71], [-2.06, 2.64, 31.52], [-7.49, 6.32, 31.81], [-7.53, 2.74, 31.66], [-0.46, 0.84, 31.68], [-3.25, 4.54, 31.72], [-6.58, 4.52, 31.53], [-7.68, 0.74, 31.21], [-0.2, 4.61, 31.69], [-3.62, 0.82, 31.66], [-8.88, 5.93, 30.42], [-8.84, 2.91, 29.92], [-20.77, 0.94, 29.83], [-21.3, 4.66, 29.76], [-0.57, 2.86, 29.51], [-0.93, 6.27, 29.65], [-11.48, 2.86, 49.0], [-11.49, 6.27, 49.0], [-9.99, 0.82, 48.78], [-10.38, 4.57, 48.66], [-19.72, 6.03, 48.42], [-19.72, 3.1, 48.41], [-12.89, 6.48, 46.99], [-12.89, 2.66, 46.98], [-18.46, 6.35, 46.85], [-18.46, 2.78, 46.84], [-11.24, 0.8, 46.94], [-14.09, 4.57, 46.85], [-17.49, 4.57, 46.97], [-18.82, 0.8, 47.26], [-11.07, 4.57, 46.83], [-14.43, 0.8, 46.92], [-19.72, 6.17, 45.32], [-16.95, 6.78, 45.44], [-16.96, 2.36, 45.43], [-19.72, 2.97, 45.32], [-15.6, 4.57, 45.16], [-10.32, 0.8, 44.88], [-10.23, 4.57, 44.94], [-15.54, 0.8, 45.14], [-11.51, 3.0, 44.65], [-14.24, 2.35, 44.64], [-14.24, 6.79, 44.64], [-11.51, 6.14, 44.65], [-18.33, 2.69, 43.1], [-18.33, 6.45, 43.1], [-12.89, 2.68, 43.1], [-12.89, 6.45, 43.1], [-16.96, 4.57, 43.1], [-19.7, 0.8, 43.1], [-12.0, 0.8, 43.1], [-13.78, 4.57, 43.11], [-16.49, 0.79, 43.1], [-9.29, 4.58, 43.1], [-14.24, 2.36, 41.52], [-11.54, 3.02, 41.52], [-11.53, 6.13, 41.52], [-14.25, 6.78, 41.52], [-10.17, 0.8, 41.19], [-15.61, 4.57, 41.19], [-15.61, 0.8, 41.19], [-10.17, 4.57, 41.19], [-16.98, 6.78, 40.86], [-19.68, 6.13, 40.87], [-19.69, 3.01, 40.86], [-16.97, 2.36, 40.87], [-12.89, 6.45, 39.28], [-12.89, 2.68, 39.28], [-18.33, 6.45, 39.28], [-18.33, 2.69, 39.28], [-11.52, 0.8, 39.28], [-14.26, 4.57, 39.28], [-17.43, 4.57, 39.28], [-19.22, 0.8, 39.28], [-11.06, 4.56, 39.28], [-14.73, 0.81, 39.28], [-19.68, 6.13, 37.7], [-16.98, 6.78, 37.7], [-16.97, 2.36, 37.7], [-19.69, 3.01, 37.7], [-15.61, 4.57, 37.37], [-10.17, 0.8, 37.37], [-10.17, 4.57, 37.37], [-15.61, 0.8, 37.37], [-11.54, 3.01, 37.04], [-14.24, 2.36, 37.05], [-14.25, 6.78, 37.04], [-11.53, 6.13, 37.04], [-18.33, 2.69, 35.46], [-18.33, 6.45, 35.46], [-12.89, 2.68, 35.46], [-12.89, 6.45, 35.46], [-16.96, 4.57, 35.46], [-19.7, 0.8, 35.46], [-12.0, 0.8, 35.46], [-13.78, 4.57, 35.46], [-16.49, 0.79, 35.46], [-9.29, 4.58, 35.46], [-14.25, 2.36, 33.92], [-11.49, 3.02, 33.92], [-11.53, 6.14, 33.86], [-14.27, 6.79, 33.94], [-10.33, 0.8, 33.67], [-15.58, 4.58, 33.43], [-15.53, 0.81, 33.43], [-10.21, 4.58, 33.59], [-16.97, 6.81, 33.05], [-19.73, 6.16, 33.11], [-19.71, 2.95, 33.26], [-16.94, 2.4, 33.15], [-12.86, 6.5, 31.59], [-12.86, 2.68, 31.64], [-18.42, 6.37, 31.66], [-18.43, 2.81, 31.74], [-11.22, 0.8, 31.58], [-14.09, 4.6, 31.73], [-17.48, 4.59, 31.54], [-18.71, 0.84, 31.21], [-10.99, 4.52, 31.69], [-14.4, 0.78, 31.68], [-19.7, 6.13, 29.89], [-19.79, 3.23, 30.3], [-9.76, 0.5, 29.76], [-10.34, 4.49, 29.77], [-11.87, 3.15, 29.53], [-11.4, 6.25, 29.49]], "relaxed_positions_A": [[-15.23, 1.26, 7.0], [-17.4, 2.51, 7.55], [-17.4, 0.0, 9.73], [-15.23, 1.26, 11.82], [-17.4, 2.51, 12.58], [-15.23, 1.26, 14.44], [-17.4, 2.51, 15.19], [-17.4, 0.0, 17.3], [-15.23, 1.26, 19.4], [-17.4, 2.51, 20.16], [-15.23, 1.26, 22.01], [-17.4, 2.51, 22.77], [-17.39, 7.51, 24.88], [-15.14, 1.27, 27.2], [-17.35, 2.49, 27.66], [-17.41, 5.02, 7.0], [-19.58, 6.28, 7.55], [-19.57, 3.77, 9.73], [-17.4, 5.02, 11.82], [-19.58, 6.28, 12.58], [-17.4, 5.02, 14.44], [-19.58, 6.28, 15.19], [-19.58, 3.77, 17.3], [-17.4, 5.02, 19.4], [-19.58, 6.28, 20.16], [-17.4, 5.02, 22.01], [-19.58, 6.28, 22.77], [-19.53, 3.75, 24.88], [-17.31, 4.97, 26.97], [-19.29, 6.21, 27.84], [-10.88, 1.26, 7.0], [-13.05, 2.51, 7.55], [-13.05, 0.0, 9.73], [-10.88, 1.26, 11.82], [-13.05, 2.51, 12.58], [-10.88, 1.26, 14.44], [-13.05, 2.51, 15.19], [-13.05, 0.0, 17.3], [-10.88, 1.26, 19.4], [-13.05, 2.51, 20.16], [-10.88, 1.26, 22.01], [-13.05, 2.51, 22.77], [-13.08, 0.08, 24.83], [-10.74, 1.31, 26.96], [-12.82, 2.67, 27.85], [-13.06, 5.02, 7.0], [-15.23, 6.28, 7.55], [-15.22, 3.77, 9.73], [-13.05, 5.02, 11.82], [-15.23, 6.28, 12.58], [-13.05, 5.02, 14.44], [-15.23, 6.28, 15.19], [-15.23, 3.77, 17.3], [-13.05, 5.02, 19.4], [-15.23, 6.28, 20.16], [-13.05, 5.02, 22.01], [-15.23, 6.28, 22.77], [-15.23, 3.7, 24.85], [-13.16, 5.01, 26.7], [-15.19, 6.27, 27.54], [-6.53, 1.26, 7.0], [-8.7, 2.51, 7.55], [-8.7, 0.0, 9.73], [-6.52, 1.26, 11.82], [-8.7, 2.51, 12.58], [-6.52, 1.26, 14.44], [-8.7, 2.51, 15.19], [-8.7, 0.0, 17.3], [-6.52, 1.26, 19.4], [-8.7, 2.51, 20.16], [-6.52, 1.26, 22.01], [-8.7, 2.51, 22.77], [-8.7, 0.02, 24.92], [-6.52, 1.23, 27.18], [-8.44, 2.75, 27.86], [-8.71, 5.02, 7.0], [-10.88, 6.28, 7.55], [-10.87, 3.77, 9.73], [-8.7, 5.02, 11.82], [-10.88, 6.28, 12.58], [-8.7, 5.02, 14.44], [-10.88, 6.28, 15.19], [-10.88, 3.77, 17.3], [-8.7, 5.02, 19.4], [-10.88, 6.28, 20.16], [-8.7, 5.02, 22.01], [-10.88, 6.28, 22.77], [-10.87, 3.78, 24.87], [-8.87, 5.14, 27.16], [-11.31, 6.4, 27.51], [-2.18, 1.26, 7.0], [-4.35, 2.51, 7.55], [-4.35, 0.0, 9.73], [-2.17, 1.26, 11.82], [-4.35, 2.51, 12.58], [-2.17, 1.26, 14.44], [-4.35, 2.51, 15.19], [-4.35, 0.0, 17.3], [-2.17, 1.26, 19.4], [-4.35, 2.51, 20.16], [-2.17, 1.26, 22.01], [-4.35, 2.51, 22.77], [-4.36, 7.48, 24.9], [-2.25, 1.18, 26.89], [-4.34, 2.48, 27.63], [-4.36, 5.02, 7.0], [-6.53, 6.28, 7.55], [-6.52, 3.77, 9.73], [-4.35, 5.02, 11.82], [-6.52, 6.28, 12.58], [-4.35, 5.02, 14.44], [-6.52, 6.28, 15.19], [-6.52, 3.77, 17.3], [-4.35, 5.02, 19.4], [-6.52, 6.28, 20.16], [-4.35, 5.02, 22.01], [-6.52, 6.28, 22.77], [-6.54, 3.76, 24.88], [-4.31, 5.01, 27.14], [-6.53, 6.22, 27.7], [-19.58, 1.26, 7.0], [-0.0, 2.51, 7.55], [-21.75, 0.0, 9.73], [-19.58, 1.26, 11.82], [0.0, 2.51, 12.58], [-19.58, 1.26, 14.44], [0.0, 2.51, 15.19], [0.0, 0.0, 17.3], [-19.58, 1.26, 19.4], [0.0, 2.51, 20.16], [-19.58, 1.26, 22.01], [0.0, 2.51, 22.77], [-21.73, 7.53, 24.9], [-19.6, 1.23, 27.1], [-0.37, 2.64, 27.54], [-0.01, 5.02, 7.0], [-2.18, 6.28, 7.55], [-2.17, 3.77, 9.73], [0.0, 5.02, 11.82], [-2.17, 6.28, 12.58], [0.0, 5.02, 14.44], [-2.17, 6.28, 15.19], [-2.17, 3.77, 17.3], [0.0, 5.02, 19.4], [-2.17, 6.28, 20.16], [0.0, 5.02, 22.01], [-2.17, 6.28, 22.77], [-2.2, 3.81, 24.84], [-21.57, 5.02, 26.96], [-1.96, 6.29, 27.9], [-0.61, 2.87, 49.01], [-0.62, 6.27, 49.01], [-20.86, 0.82, 48.79], [-21.25, 4.58, 48.67], [-8.84, 6.04, 48.43], [-8.84, 3.11, 48.42], [-2.01, 6.49, 47.0], [-2.01, 2.66, 46.99], [-7.58, 6.36, 46.86], [-7.58, 2.79, 46.85], [-0.37, 0.81, 46.95], [-3.22, 4.57, 46.86], [-6.62, 4.57, 46.98], [-7.94, 0.81, 47.27], [-0.2, 4.57, 46.84], [-3.55, 0.81, 46.93], [-8.84, 6.17, 45.33], [-6.08, 6.78, 45.45], [-6.08, 2.37, 45.44], [-8.84, 2.98, 45.33], [-4.72, 4.58, 45.17], [-21.2, 0.81, 44.89], [-21.11, 4.58, 44.95], [-4.67, 0.81, 45.15], [-0.63, 3.0, 44.66], [-3.37, 2.35, 44.65], [-3.37, 6.8, 44.64], [-0.63, 6.15, 44.66], [-7.45, 2.69, 43.11], [-7.45, 6.46, 43.11], [-2.01, 2.69, 43.11], [-2.01, 6.46, 43.11], [-6.08, 4.57, 43.11], [-8.82, 0.81, 43.11], [-1.12, 0.81, 43.11], [-2.91, 4.57, 43.11], [-5.62, 0.8, 43.11], [-20.17, 4.58, 43.11], [-3.36, 2.36, 41.53], [-0.66, 3.02, 41.53], [-0.66, 6.14, 41.53], [-3.37, 6.78, 41.53], [-21.04, 0.81, 41.2], [-4.73, 4.58, 41.2], [-4.73, 0.81, 41.2], [-21.04, 4.58, 41.2], [-6.1, 6.78, 40.87], [-8.8, 6.13, 40.88], [-8.81, 3.02, 40.87], [-6.09, 2.37, 40.87], [-2.01, 6.46, 39.29], [-2.01, 2.69, 39.29], [-7.45, 6.46, 39.29], [-7.45, 2.69, 39.29], [-0.64, 0.81, 39.29], [-3.39, 4.58, 39.29], [-6.56, 4.58, 39.29], [-8.35, 0.81, 39.29], [-0.18, 4.56, 39.29], [-3.85, 0.82, 39.29], [-8.8, 6.13, 37.71], [-6.1, 6.79, 37.71], [-6.09, 2.37, 37.71], [-8.81, 3.02, 37.71], [-4.73, 4.58, 37.38], [-21.05, 0.81, 37.38], [-21.05, 4.58, 37.38], [-4.73, 0.81, 37.38], [-0.66, 3.02, 37.05], [-3.36, 2.37, 37.06], [-3.37, 6.78, 37.05], [-0.66, 6.14, 37.05], [-7.45, 2.69, 35.47], [-7.45, 6.46, 35.47], [-2.01, 2.69, 35.47], [-2.01, 6.46, 35.47], [-6.08, 4.57, 35.47], [-8.82, 0.81, 35.47], [-1.12, 0.81, 35.47], [-2.91, 4.57, 35.47], [-5.62, 0.8, 35.47], [-20.17, 4.58, 35.47], [-3.39, 2.35, 33.94], [-0.65, 3.02, 33.9], [-0.62, 6.14, 33.94], [-3.36, 6.8, 33.93], [-21.2, 0.82, 33.68], [-4.7, 4.54, 33.46], [-4.68, 0.8, 33.45], [-21.11, 4.57, 33.57], [-6.04, 6.7, 33.25], [-8.82, 6.22, 33.31], [-8.84, 2.97, 33.13], [-6.12, 2.36, 33.14], [-2.06, 6.49, 31.69], [-2.05, 2.66, 31.56], [-7.49, 6.34, 31.81], [-7.52, 2.75, 31.67], [-0.47, 0.84, 31.68], [-3.25, 4.54, 31.74], [-6.58, 4.54, 31.55], [-7.74, 0.76, 31.27], [-0.21, 4.61, 31.69], [-3.63, 0.83, 31.67], [-8.88, 5.94, 30.42], [-8.83, 2.93, 29.92], [-20.74, 0.97, 29.84], [-21.3, 4.67, 29.77], [-0.56, 2.87, 29.5], [-0.96, 6.24, 29.64], [-11.48, 2.87, 49.01], [-11.49, 6.27, 49.01], [-9.99, 0.82, 48.79], [-10.38, 4.58, 48.67], [-19.72, 6.04, 48.43], [-19.72, 3.11, 48.42], [-12.89, 6.49, 47.0], [-12.89, 2.66, 46.99], [-18.46, 6.36, 46.86], [-18.46, 2.79, 46.85], [-11.24, 0.81, 46.95], [-14.09, 4.57, 46.86], [-17.49, 4.57, 46.98], [-18.82, 0.81, 47.27], [-11.07, 4.57, 46.84], [-14.42, 0.81, 46.93], [-19.72, 6.17, 45.33], [-16.95, 6.78, 45.45], [-16.95, 2.37, 45.44], [-19.72, 2.98, 45.33], [-15.6, 4.58, 45.17], [-10.32, 0.81, 44.89], [-10.23, 4.58, 44.95], [-15.54, 0.81, 45.15], [-11.51, 3.0, 44.66], [-14.24, 2.35, 44.65], [-14.24, 6.8, 44.64], [-11.51, 6.15, 44.66], [-18.33, 2.69, 43.11], [-18.33, 6.46, 43.11], [-12.89, 2.69, 43.11], [-12.89, 6.46, 43.11], [-16.95, 4.57, 43.11], [-19.7, 0.81, 43.11], [-11.99, 0.81, 43.11], [-13.78, 4.57, 43.11], [-16.49, 0.8, 43.11], [-9.29, 4.58, 43.11], [-14.24, 2.36, 41.53], [-11.54, 3.02, 41.53], [-11.53, 6.14, 41.53], [-14.25, 6.78, 41.53], [-10.17, 0.81, 41.2], [-15.61, 4.58, 41.2], [-15.61, 0.81, 41.2], [-10.17, 4.58, 41.2], [-16.97, 6.78, 40.87], [-19.68, 6.13, 40.88], [-19.68, 3.02, 40.87], [-16.97, 2.37, 40.87], [-12.89, 6.46, 39.29], [-12.89, 2.69, 39.29], [-18.33, 6.46, 39.29], [-18.33, 2.69, 39.29], [-11.52, 0.81, 39.29], [-14.26, 4.58, 39.29], [-17.43, 4.58, 39.29], [-19.22, 0.81, 39.29], [-11.05, 4.56, 39.29], [-14.73, 0.82, 39.29], [-19.68, 6.13, 37.71], [-16.98, 6.79, 37.71], [-16.97, 2.37, 37.71], [-19.68, 3.02, 37.71], [-15.61, 4.58, 37.38], [-10.17, 0.81, 37.38], [-10.17, 4.58, 37.38], [-15.61, 0.81, 37.38], [-11.54, 3.02, 37.05], [-14.24, 2.37, 37.06], [-14.25, 6.78, 37.05], [-11.53, 6.14, 37.05], [-18.33, 2.69, 35.47], [-18.33, 6.46, 35.47], [-12.89, 2.69, 35.47], [-12.89, 6.46, 35.47], [-16.95, 4.57, 35.47], [-19.7, 0.81, 35.47], [-11.99, 0.81, 35.47], [-13.78, 4.57, 35.47], [-16.49, 0.8, 35.47], [-9.29, 4.58, 35.47], [-14.24, 2.37, 33.92], [-11.5, 3.02, 33.93], [-11.53, 6.14, 33.87], [-14.27, 6.79, 33.95], [-10.32, 0.81, 33.66], [-15.57, 4.59, 33.44], [-15.54, 0.82, 33.43], [-10.22, 4.59, 33.59], [-16.98, 6.8, 33.09], [-19.72, 6.17, 33.12], [-19.7, 2.95, 33.27], [-16.93, 2.41, 33.18], [-12.87, 6.49, 31.57], [-12.88, 2.68, 31.63], [-18.4, 6.38, 31.66], [-18.42, 2.81, 31.76], [-11.26, 0.8, 31.59], [-14.1, 4.61, 31.73], [-17.47, 4.6, 31.55], [-18.71, 0.84, 31.24], [-11.0, 4.54, 31.69], [-14.42, 0.79, 31.69], [-19.71, 6.14, 29.89], [-19.78, 3.23, 30.32], [-9.8, 0.54, 29.77], [-10.34, 4.5, 29.79], [-11.85, 3.12, 29.54], [-11.4, 6.25, 29.48]], "largest_force_eV_per_A": 0.035}, "notes_on_the_results": {"warnings": ["La₂Zr₂O₇'s bare levels, and so the dipole, are those of its partly filled plane, and may be far from a real surface's. So may the line-up, where the crystals hardly bond."]}, "run_times": ["structure search with the learned potential PET-MAD and D3 (370 atoms): 884 s on 16 vCPUs (AMD EPYC).", "r²SCAN+rVV10 potentials and edges of a bulk crystal in our DFT code, 2 runs (5 to 22 atoms): 4 to 9 s each on 16 vCPUs (AMD EPYC).", "HSE06 band edges of a bulk crystal in our DFT code (5 atoms): 8 s on 16 vCPUs (AMD EPYC).", "HSE06 band edges of a bulk crystal in our DFT code (22 atoms): 13 s on 60 vCPUs (AMD EPYC).", "r²SCAN+rVV10 relaxation of a slab in our DFT code (370 atoms): 936 s on 60 vCPUs (Intel Xeon).", "r²SCAN+rVV10 single point of a slab in our DFT code (370 atoms): 1,189 s on 60 vCPUs (Intel Xeon).", "r²SCAN+rVV10 relaxation of a slab in our DFT code, 2 runs (150 to 220 atoms): 193 to 231 s each on 16 vCPUs (AMD EPYC, Intel Xeon).", "r²SCAN+rVV10 single point of a slab in our DFT code, 2 runs (150 to 220 atoms): 210 to 218 s each on 16 vCPUs (AMD EPYC)."]}